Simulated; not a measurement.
{"formula": "AuSnTe", "space_group": "P2_13", "property": "Bader charges", "method": {"name": "r²SCAN+rVV10, with Bader's analysis of the density", "program": "our DFT code", "known_error": "In our tests on over 100 crystals, our DFT code's and VASP's mean charges of an element differed by 0.01 e in the median, and by about 0.3 e at most, in perchlorates, where our DFT code's match a calculation with all the electrons."}, "notes": ["A Bader charge is not an oxidation state: in a salt it's usually smaller, and in an alloy it also counts how the atoms share the space.", "Our own script averages the atoms' charges, and gives any maximum of the density on a bond between two like atoms of a non-metal or metalloid to those atoms.", "Electrons between the atoms, as in an electride, count as an atom's unless the density has a maximum there.", "The values leave out spin–orbit coupling."], "caution": "The crystal's structure or ground state is in some doubt; see the notes after the results.", "values": {"mean_charges_e": {"Au": -0.59, "Sn": 0.81, "Te": -0.22}, "mean_basin_volumes_Å3": {"Au": 24.2, "Sn": 22.6, "Te": 30.6}}, "structure": {"cell": {"a": 6.768}, "sites": [["Au", "4a", 0.259, 0.259, 0.259], ["Sn", "4a", 0.8714, 0.8714, 0.8714], ["Te", "4a", 0.6219, 0.6219, 0.6219]], "relaxed_in": "r²SCAN+rVV10", "starting_structure": "a guess, made by putting other elements into another crystal's structure, and relaxing or resizing it with learned potentials"}, "ground_state": {"method": "r²SCAN+rVV10", "program": "our DFT code", "energy_above_hull_meV_per_atom": 0, "magnetic_order": "none"}, "notes_on_the_results": {"notes": ["The remaining notes are on the crystal's structure and ground state.", "Learned potentials relaxed some other structures of this formula and put them higher, and DFT didn't calculate them, so one may still be lower."]}, "run_times": {"this_property": ["Our DFT code, r²SCAN+rVV10 single point with Bader charges (12 atoms, 432 k-points): 29 s on 16 vCPUs (Intel Xeon)."]}}